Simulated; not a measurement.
{"title": "Electromigration barriers: the divacancy in Ni3Si", "crystal": {"formula": "Ni3Si", "structure": "L12", "space group": "Pm-3m (221)", "r²SCAN conventional cell's edges in Å, and its angles": [3.464, 3.464, 3.464, 90.0, 90.0, 90.0]}, "method": "Plane-wave PAW DFT in our DFT code, in a periodic cell of 128 sites, at the perfect crystal's lattice at 0 K, with no spin–orbit coupling or zero-point energy. The learned potential PET-MAD proposed the starting structures, and gives none of the values. Structures and vibrations are r²SCAN's, without spin, with 0.25 eV of Gaussian smearing and k-points about 0.26 Å⁻¹ apart. Energies are single points on an interpolated mesh that is three times as fine, extrapolated from 0.15 eV of smearing to none, each with a search for lower electronic and magnetic states at 0.32 Å⁻¹. PBEsol and RPBE take those structures, scaled to their own volumes of the crystal. The smooth cutoff's middle is 480 eV in r²SCAN and 360 eV in the others. Each energy is corrected to zero pressure, by r²SCAN's stress and bulk modulus. The vibrations of form 2 and the saddle of hop 2 were run separately, in 22 minutes on an H100, and aren't among its listed runs.", "lab_check": "This method missed its lab check. The main method differed from the measured values of 12 energies of vacancies' formation and migration by 12% on average; 5 elements' activation energies of self-diffusion by 3% on average; 5 elements' diffusion coefficients at high temperatures by a factor of 6.9 on average (all too low); 7 tracers' activation energies in compounds by 27% on average (5 too high); and 4 tracers' diffusion coefficients in compounds by a factor of 110 on average (all too low). Those are in Al, Co, Cu, Mo, MoSi2, Ni2Si, Ni3Al, NiAl, TiAl and W, and we found no firm value for Ru, Rh or Ir. Only the compounds' tracers were outside our limits. Compounds were taken as exactly stoichiometric, though a slight excess of one element can move their energies by more than these misses.", "our_tests": "In r²SCAN, in five or six crystals of high symmetry, cells of over twice the size moved 24 single defects' formation energies by 2% on average (0.13 eV at most), and 10 vacancies' barriers by 2% (0.08 eV). One of those cells' 9 searches for an interstitial missed its lowest form, by 0.2 eV. Denser k-points moved such energies by under 1% on average, and prefactors by up to threefold. A second search, on another potential, repeated 20 of 20 defects' barriers, and VASP's single points differed on 13 by under 1% on average (0.04 eV at most). A search can still miss a lower form or route. ", "about": "As this defect travels it carries 1 Ni atom the other way and 1 Si atom the other way. A migration barrier is the highest saddle of the lowest route found on which the defect advances without end, over the lowest form that has the same atoms, which needn't lie on that route. How much it carries depends on its number too, so the activation energy adds its formation energy, with atoms taken from or given to the bulk. That is an effective energy at 300 °C, with the chemical potentials that the bulk's single defects set at the exact composition. Rates are from classical harmonic transition-state theory, with the forms in equilibrium with each other, and are poor for barriers under about 0.15 eV. All methods use r²SCAN's vibrations of all the free atoms, in which any mode under 1.0 THz counts as that, but for a saddle's unstable one. Diffusion is that of a walk on the listed hops. A hop with no prefactor of its own takes that of r²SCAN's limiting one, and a form with no vibrations of its own takes the entropy of r²SCAN's lowest. The walk's count of parallel paths can be threefold off. The temperatures stand for a working chip, an accelerated test and the hottest step in making its wiring, at zero pressure. The current's force isn't calculated here. Lengths are in Å, volumes in Å³, charges in e and moments in μB. Bader charges are rough, and are left out where the program found their basins unstable.", "search": {"about": "The potential tried hops of near atoms of either element into an empty site, and of two in a chain where one alone fell back. The defect had to stay within about 5 Å across, with at most three further misplaced atoms or empty sites. It sought no saddle over 7 eV. r²SCAN screened the likely hops by single points, and refined the lowest routes by climbing-image elastic bands.", "on the potential": {"forms": 143, "elastic bands": 360}, "in r²SCAN": {"single points": 28, "relaxations": 3, "elastic bands": 2}}, "effective formation energy of its lowest form, eV": {"r²SCAN": 3.48, "PBEsol": 3.85, "RPBE": 3.23, "spread": "0.62 eV, or 18% of their mean size"}, "binding energy of form 1 against its parts far apart (Si vacancy and Ni vacancy), in eV, positive if bound": {"r²SCAN": 0.02, "PBEsol": 0.02, "RPBE": 0.03}, "supercell": [[6.9283, 6.9283, 6.9283], [6.9283, -6.9283, -6.9283], [-6.9283, 6.9283, -6.9283]], "perfect crystal, in r²SCAN": {"Si": {"mean Bader charge": 0.48, "mean Bader volume": 10.6}, "Ni": {"mean Bader charge": -0.16, "mean Bader volume": 10.3}}, "forms, with energies over each method's lowest": [{"form": 1, "energy, eV": {"r²SCAN": 0.0, "PBEsol": 0.0, "RPBE": 0.0}, "in r²SCAN": {"parts": [{"part": "Si vacancy", "neighbours": {"Ni": "10 at 2.44, 2 at 2.50"}, "neighbours in the perfect cell": {"Ni": "12 at 2.45"}, "neighbours' mean Bader charges": {"Ni": -0.13}}, {"part": "Ni vacancy", "neighbours": {"Ni": "8 at 2.39", "Si": "4 at 2.44"}, "neighbours in the perfect cell": {"Ni": "8 at 2.45", "Si": "4 at 2.45"}, "neighbours' mean Bader charges": {"Ni": -0.16, "Si": 0.48}}], "the parts' distances from each other": [4.24], "structure": {"elements, in order": "Si31Ni95", "positions": [[-3.4639, 3.4671, -6.9252], [-3.4729, 3.4781, -3.4693], [-3.51, 6.932, -3.4603], [0.0013, 0.0, -6.9829], [-0.0002, 0.0001, -3.4642], [0.0155, -0.0082, 0.0605], [-0.0127, 3.4596, -6.933], [-0.0145, 3.4711, -3.4713], [0.0005, 3.4494, 0.0131], [-0.0137, 6.9217, -3.4708], [-0.0002, 6.9284, 0.0004], [0.0126, 10.4129, 0.0206], [3.4646, -3.4664, -6.9286], [3.475, -3.4777, -3.4636], [3.4518, 0.0012, -6.9404], [3.4642, 0.0007, -3.464], [3.4551, -0.0051, 0.0142], [3.4644, 3.4671, -6.9251], [3.4751, 3.478, -3.4662], [3.4646, 3.4638, -0.0023], [3.4519, 3.4521, 3.4653], [3.5156, 6.9267, -3.4656], [3.4751, 6.9288, -0.0137], [3.4642, 6.9284, 3.465], [6.9296, -3.5189, -3.4643], [6.928, -0.0001, -3.4641], [6.9138, -0.0072, 0.007], [6.9437, 3.5244, -3.4718], [6.9287, 3.4771, -0.0148], [6.9281, 3.4645, 3.4643], [10.4036, -0.002, 0.014], [-1.7854, 5.1995, -6.9088], [-1.7851, 3.4834, -5.1924], [3.4664, -1.7369, -8.65], [-1.8, 5.2, -3.4833], [-1.7281, 3.464, -1.7395], [3.4663, 1.7394, -8.653], [-1.74, 8.6549, -3.465], [-1.7399, 6.9274, -1.7375], [0.0003, 1.731, -8.6616], [1.7333, 1.7284, -10.3931], [1.7334, -0.0008, -8.6643], [-0.0053, 1.7298, -5.2047], [1.7332, 1.7388, -6.9252], [1.7339, 0.0004, -5.2042], [0.0004, 1.7282, -1.7235], [1.7246, 1.729, -3.4653], [1.7296, -0.002, -1.7199], [6.9367, -5.207, -5.1957], [1.7378, 1.7316, 0.0003], [-5.1307, 6.9028, -5.1941], [-0.0373, 5.2007, -5.1917], [1.7169, 5.2004, -6.9242], [1.7168, 3.4681, -5.192], [-0.0065, 5.1993, -1.7394], [1.7305, 5.199, -3.4681], [1.7247, 3.4649, -1.7374], [6.9284, -1.7391, -5.1919], [1.7286, 5.1996, -0.0017], [1.734, 3.4658, 1.7268], [-0.0006, 8.6572, -1.7351], [1.7355, 8.6562, -3.4653], [1.7355, 6.927, -1.7363], [6.9333, 1.7412, -5.193], [1.728, 8.6601, 0.0012], [1.7281, 6.9274, 1.7357], [6.9654, 5.1993, -5.193], [-5.1382, 5.19, -6.9108], [1.7903, 10.4099, 1.7256], [3.4652, -1.7324, -5.1938], [5.2032, -1.7296, -6.927], [5.1934, -3.4676, -5.2003], [3.4641, -1.7284, -1.7376], [5.1997, -1.7419, -3.4652], [-1.7372, 3.4665, -8.6516], [3.4637, 1.7361, -5.192], [5.2034, 1.7304, -6.9258], [5.1955, 0.0006, -5.1923], [3.4642, 1.7285, -1.7364], [5.2021, 1.7411, -3.4657], [5.2005, -0.0016, -1.733], [3.4664, 1.7423, 1.7273], [5.2002, 1.7247, -0.0002], [-1.7999, 6.9092, -5.1925], [3.4611, 5.1902, -5.2022], [5.2015, 5.1929, -6.9245], [5.2016, 3.4678, -5.1992], [3.4616, 5.192, -1.7323], [5.2028, 5.1993, -3.468], [5.1945, 3.4644, -1.731], [3.4653, 5.1987, 1.7315], [5.1937, 5.192, -0.0035], [5.2032, 3.4653, 1.7345], [10.3921, -1.7278, -1.7279], [5.1955, 5.2001, 3.4647], [-1.7249, 10.3948, -1.7338], [3.4614, 8.6647, -1.7277], [-1.7282, 1.7293, -10.3928], [5.2002, 6.9279, -1.7347], [3.4641, 8.6547, 1.7357], [-1.7371, 1.741, -6.9259], [5.1997, 6.9272, 1.7222], [10.3924, 1.7277, -1.7355], [-1.7278, 1.7308, -3.4657], [5.2022, 6.9266, 5.2054], [6.9229, -1.7406, -1.7343], [8.6622, -1.7401, -3.4638], [1.7333, 3.4673, -8.6535], [6.9287, 1.7405, -1.736], [8.658, 1.7444, -3.4661], [8.6529, -0.0012, -1.7353], [6.9218, 1.7249, 1.7351], [8.653, 1.7267, 0.0007], [1.7303, 6.9244, -5.1933], [6.9367, 5.1968, -1.7432], [1.7976, -1.7303, -10.4178], [8.6661, 3.4645, -1.7325], [6.9284, 5.2003, 1.725], [1.7339, -1.7371, -6.9267], [8.657, 3.4624, 1.7353], [6.9332, 5.1994, 5.2052], [1.7279, -1.7285, -3.465], [1.7279, 10.3937, -1.732], [10.3898, 1.7316, 1.7279], [5.1946, -5.1951, -6.928], [5.2033, 6.9244, -5.1932]]}}}, {"form": 2, "energy, eV": {"r²SCAN": 0.12, "PBEsol": 0.08, "RPBE": 0.06}, "in r²SCAN": {"parts": ["Si vacancy", "Ni vacancy"], "the parts' distances from each other": [2.45], "its vibrations' entropy over form 1's, with thermal expansion, in k": 0.4, "its share of these defects at 300 °C": 0.07}}, {"form": 3, "energy, eV": {"r²SCAN": 0.19, "PBEsol": 0.26, "RPBE": 0.22}, "in r²SCAN": {"parts": ["Si vacancy", "Si vacancy", "Si on Ni's site"], "the parts' distances from each other, from an antisite's lattice site": [3.46, 2.45, 2.45]}}], "hops, with energies likewise": [{"hop": 1, "from form": 2, "to form": 3, "moves": ["Si goes 2.2 Å along about ⟨01-1⟩, from Si's site to Ni's site"], "saddle, eV": {"r²SCAN": 0.85, "PBEsol": 0.82, "RPBE": 0.71}, "r²SCAN Vineyard prefactor from form 1, THz": 1.2}, {"hop": 2, "from form": 2, "to form": 2, "moves": ["Ni goes 2.39 Å along about ⟨10-1⟩, from Ni's site to Ni's site"], "saddle, eV": {"r²SCAN": 0.78, "PBEsol": 0.84, "RPBE": 0.71}, "r²SCAN Vineyard prefactor from form 1, THz": 94.0}], "directions": {"in any direction": {"the hops in one period of r²SCAN's route, each in some orientation and sense": [1, 1, 2, 2], "limiting hop": {"r²SCAN": 1, "PBEsol": 2, "RPBE": 2}, "migration barrier, eV": {"r²SCAN": 0.85, "PBEsol": 0.84, "RPBE": 0.71, "spread": "0.14 eV, or 18% of their mean size"}, "form 1 isn't on this route, whose barrier from its own lowest form is, in eV": {"r²SCAN": 0.74, "PBEsol": 0.76, "RPBE": 0.65}, "activation energy, with its formation, eV": {"r²SCAN": 4.33, "PBEsol": 4.69, "RPBE": 3.94, "spread": "0.75 eV, or 17% of their mean size"}, "r²SCAN migration volume": 2.3, "rates": {"r²SCAN unstable mode, i THz": 4.3, "r²SCAN Vineyard prefactor from form 1, in the fixed cell, THz": 1.2, "prefactor with thermal expansion, as used, THz": 5.2, "prefactor in a method with another limiting hop or lowest form, from r²SCAN's vibrations of those, with thermal expansion, as used, THz": {"PBEsol": 95.0, "RPBE": 95.0}, "log10 of the passages over one such saddle each way, per second, over the number of defects in the lowest form": {"100 °C": {"r²SCAN": 1.2, "PBEsol": 2.7, "RPBE": 4.4, "spread": 3.2}, "300 °C": {"r²SCAN": 5.2, "PBEsol": 6.6, "RPBE": 7.7, "spread": 2.5}, "400 °C": {"r²SCAN": 6.4, "PBEsol": 7.7, "RPBE": 8.7, "spread": 2.3}}}, "log10 of the defect's own diffusion coefficient at 300 °C, in cm²/s": {"r²SCAN": -10.8, "PBEsol": -10.6, "RPBE": -9.6}, "limiting saddle, in r²SCAN": {"moving atoms": [{"element": "Si", "off the straight line": 0.1, "neighbours": {"Ni": "2 at 2.17, 2 at 2.26, 1 at 2.40"}, "Bader charge": 0.75, "Bader volume": 12.7}], "structure": {"elements, in order": "Si31Ni95", "positions": [[-3.4641, 4.1448, -4.4764], [-3.4641, 6.936, -3.4309], [-0.0014, 0.0002, -10.4001], [-0.0132, 0.0106, -6.9318], [-0.0044, 0.0077, -3.4608], [0.0265, -0.0206, 0.0085], [-0.0237, 3.4699, -6.9652], [-0.0005, 3.4562, -3.4381], [-0.0037, 3.4689, -0.0079], [0.0015, 6.9284, -3.4718], [0.0133, 6.9389, -0.0035], [0.0237, 10.3982, -0.0369], [3.4642, -3.4676, -6.9732], [3.4641, -3.4631, -3.4181], [3.4642, -0.0204, -6.9521], [3.4642, -0.0203, -3.4507], [3.4642, -0.0341, -0.0164], [3.4641, 3.4709, -6.9264], [3.4642, 3.4655, -3.4656], [3.4642, 3.4706, 0.0122], [3.4642, 3.474, 3.4574], [3.4642, 6.9465, -3.4501], [3.4641, 7.0091, 0.0101], [3.4642, 7.0031, 3.4554], [6.9156, -3.4576, -3.455], [6.9328, 0.0077, -3.4608], [6.9018, -0.0206, 0.0085], [6.9288, 3.4562, -3.4381], [6.9321, 3.469, -0.0079], [6.941, 3.4707, 3.4733], [10.3924, 0.0159, -0.0138], [-1.7995, 5.181, -6.89], [-1.5524, 3.4295, -5.2017], [3.4642, -1.7488, -8.6988], [-1.7342, 5.1848, -3.471], [-1.7254, 3.4562, -1.7297], [3.4642, 1.7295, -8.6581], [-1.7365, 8.6618, -3.4675], [-1.7218, 6.9206, -1.7425], [0.004, 1.7366, -8.676], [1.7365, 1.7335, -10.3958], [1.7219, -0.0077, -8.6707], [0.0336, 1.6435, -5.1921], [1.7319, 1.7286, -6.9372], [1.795, -0.0103, -5.2011], [0.0148, 1.7329, -1.7178], [1.7475, 1.7272, -3.4562], [1.727, -0.013, -1.7218], [6.9382, -5.2279, -5.1936], [1.7373, 1.7174, 0.0138], [-5.1027, 6.9031, -5.1828], [0.0074, 5.2695, -5.2049], [1.7398, 5.1955, -6.9281], [1.671, 3.4608, -5.1998], [0.0081, 5.1923, -1.7217], [1.7321, 5.1901, -3.4634], [1.7483, 3.4635, -1.7173], [6.9305, -1.695, -5.2085], [1.749, 5.2126, 0.0047], [1.7058, 3.4712, 1.7318], [-0.0039, 8.6648, -1.7478], [1.7313, 8.6633, -3.4693], [1.7212, 6.9316, -1.7403], [6.8947, 1.6435, -5.192], [1.7167, 8.6648, -0.0026], [1.7786, 6.9438, 1.7346], [6.9209, 5.2695, -5.2048], [-5.1286, 5.181, -6.8899], [1.5525, 10.3578, 1.7266], [3.4642, -1.7849, -5.1895], [5.1887, -1.7305, -6.9353], [5.2306, -3.4639, -5.2003], [3.4642, -1.7346, -1.7416], [5.2108, -1.731, -3.4685], [-1.7465, 3.4632, -8.6535], [3.4642, 1.7776, -5.2042], [5.1965, 1.7286, -6.9372], [5.1334, -0.0104, -5.2011], [3.4642, 1.7161, -1.7176], [5.1808, 1.7273, -3.4562], [5.2014, -0.0131, -1.7219], [3.4642, 1.7559, 1.7341], [5.1911, 1.7173, 0.0138], [-1.8255, 6.9031, -5.1829], [3.4642, 5.1536, -5.1925], [5.1886, 5.1955, -6.9281], [5.2573, 3.4608, -5.1997], [3.4642, 5.2157, -1.7312], [5.1961, 5.19, -3.4633], [5.18, 3.4634, -1.7171], [3.4642, 5.1849, 1.7474], [5.1793, 5.2127, 0.0046], [5.2225, 3.4711, 1.7318], [10.3924, -1.7126, -1.7452], [5.2049, 5.209, 3.4657], [-1.739, 10.3977, -1.7378], [3.4642, 8.6584, -1.7236], [-1.7312, 1.735, -10.3976], [5.2071, 6.9316, -1.7404], [3.4642, 8.7776, 1.7438], [-1.7166, 1.7366, -6.9309], [5.1497, 6.9438, 1.7345], [10.3924, 1.7211, -1.7246], [-1.7123, 1.7278, -3.4503], [5.2141, 6.9289, 5.2078], [6.917, -1.7383, -1.7191], [8.6517, -1.7191, -3.4626], [1.7391, 3.4694, -8.6662], [6.9136, 1.7329, -1.7178], [8.6407, 1.7277, -3.4503], [8.6425, 0.0006, -1.7204], [6.9184, 1.7004, 1.7347], [8.648, 1.7291, 0.0045], [1.7781, 6.9325, -5.1964], [6.9202, 5.1923, -1.7217], [1.7343, -1.7434, -10.3992], [8.6537, 3.4562, -1.7297], [6.9261, 5.2332, 1.7198], [1.7396, -1.7305, -6.9353], [8.626, 3.4644, 1.7279], [6.9396, 5.1901, 5.2091], [1.7175, -1.7309, -3.4685], [1.7465, 10.3915, -1.7254], [10.3924, 1.7747, 1.7274], [5.2086, -5.1992, -6.9238], [5.1502, 6.9325, -5.1964]]}}}}, "for reference, copper's vacancy, calculated alike": {"migration barrier, eV": {"r²SCAN": 0.81, "PBEsol": 0.82, "RPBE": 0.69}, "activation energy, with its formation, eV": {"r²SCAN": 1.96, "PBEsol": 2.07, "RPBE": 1.68}}, "doubts": ["Some of these results are doubtful; see the notes after them."], "notes_on_the_results": {"doubts": ["The search found other magnetic states, lower by up to 0.35 eV in r²SCAN, 0.02 eV in PBEsol and 0.05 eV in RPBE. Their energies are used, but their structures weren't relaxed again. r²SCAN tends to overstate metals' magnetism.", "Among the single defects, which set the chemical potentials: The search found other magnetic states, lower by up to 0.41 eV in r²SCAN and 0.11 eV in RPBE. Their energies are used, but their structures weren't relaxed again. r²SCAN tends to overstate metals' magnetism."]}, "run_times": ["r²SCAN relaxation of the crystal, and its stresses in each functional, in our DFT code (4 atoms): 40 s on 16 vCPUs (AMD EPYC).", "r²SCAN relaxation in our DFT code (128 atoms): 12 s on 16 vCPUs (AMD EPYC).", "r²SCAN single point, with a search for lower electronic states, in our DFT code (128 atoms): 2,692 s on 16 vCPUs (AMD EPYC).", "PBEsol single point, with a search for lower electronic states, in our DFT code, 6 runs (126 to 128 atoms): 16 to 24 s each on one H200.", "RPBE single point, with a search for lower electronic states, in our DFT code, 6 runs (126 to 128 atoms): 16 to 25 s each on one H200.", "r²SCAN vibrations in our DFT code, 4 runs (126 to 128 atoms): 13 to 670 s each on one H200.", "search for forms and paths on a learned potential (126 atoms): 4,810 s on 16 vCPUs (AMD EPYC).", "r²SCAN single points on proposed structures in our DFT code, 5 runs (126 atoms): 16 to 23 s each on one H200.", "r²SCAN relaxation in our DFT code, 3 runs (126 atoms): 11 to 14 s each on one H200.", "r²SCAN climbing-image elastic band in our DFT code, 2 runs (126 atoms): 23 to 44 s each on one H200.", "r²SCAN single point, with a search for lower electronic states, in our DFT code, 5 runs (126 atoms): 31 to 62 s each on one H200."]}